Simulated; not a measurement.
{"solid": "RuP2", "about": "A crystal that was tested as a rival to conductors in their atomic layer deposition. It may be unstable, or no solid at these temperatures. It was relaxed from a database's structure, with no shaking. No other forms were searched, so this needn't be the lowest or the usual one.", "method": "Plane-wave PAW DFT, with no Hubbard U or spin–orbit coupling. rev-vdW-DF2 made the structures, and the other functionals are single points on those. Each energy had a search for lower electronic states, and is extrapolated to no smearing. optB88-vdW is close kin to rev-vdW-DF2, so their agreement shows little, and RPBE has no dispersion, which leaves layered and molecular crystals strained or unbound. Every functional's thermal terms come from rev-vdW-DF2's harmonic phonons (by phonopy), at a fixed volume, with no electronic, magnetic or configurational entropy. Melting, sublimation and other changes of phase are ignored.", "lab_check": "This sort of solid hasn't been checked against measurements here.", "formation_in_eV_an_atom": {"from": "solid Ru and black phosphorus", "static_energy": {"rev-vdW-DF2": -0.631, "r²SCAN+rVV10": -0.702, "optB88-vdW": -0.598, "RPBE": -0.609}, "agreement_on_that": "The methods agree on the sign, and range over 0.10 eV an atom, or 16% of their mean.", "enthalpy_at_298_K": {"rev-vdW-DF2": -0.628, "r²SCAN+rVV10": -0.699, "optB88-vdW": -0.594, "RPBE": -0.606}, "free_energy_at_200_°C": {"rev-vdW-DF2": -0.602, "r²SCAN+rVV10": -0.673, "optB88-vdW": -0.568, "RPBE": -0.58}, "free_energy_at_300_°C": {"rev-vdW-DF2": -0.596, "r²SCAN+rVV10": -0.667, "optB88-vdW": -0.563, "RPBE": -0.574}, "free_energy_at_400_°C": {"rev-vdW-DF2": -0.591, "r²SCAN+rVV10": -0.661, "optB88-vdW": -0.557, "RPBE": -0.568}}, "in_rev-vdW-DF2": {"space_group": "Pnnm (58)", "volume_in_Å³_an_atom": 14.67, "shortest_distances_in_Å": {"P–P": 2.25, "P–Ru": 2.356, "Ru–Ru": 2.897}, "structure": {"cell": {"a_Å": 5.135, "b_Å": 5.915, "c_Å": 2.897, "alpha": 90.0, "beta": 90.0, "gamma": 90.0}, "fractional_positions": "P 0.3375 0.8724 0.5000; P 0.6625 0.1276 0.5000; P 0.1625 0.3724 0.0000; P 0.8375 0.6276 0.0000; Ru 0.5000 0.5000 0.5000; Ru 0.0000 0.0000 0.0000"}, "phonons": {"atoms_in_the_supercell": 36, "highest_in_cm⁻¹_with_no_LO–TO_splitting": 492, "zero_point_energy_in_eV_an_atom": 0.056, "entropy_at_298_K_in_J/K_a_mole_of_formula_units": 59.4}}, "Kohn–Sham_gap_in_eV_on_the_k-mesh,_which_can_miss_the_band_edges_or_a_crossing": {"rev-vdW-DF2": 0.53, "r²SCAN+rVV10": 0.68, "optB88-vdW": 0.54, "RPBE": 0.55}, "run_times": ["rev-vdW-DF2 relaxation of a crystal (6 atoms): 10 s on 16 vCPUs (AMD EPYC).", "rev-vdW-DF2 single point, with a search for lower electronic states (6 atoms): 18 s on 16 vCPUs (AMD EPYC).", "r²SCAN+rVV10 single point, with a search for lower electronic states (6 atoms): 26 s on 16 vCPUs (AMD EPYC).", "optB88-vdW single point, with a search for lower electronic states (6 atoms): 13 s on 16 vCPUs (AMD EPYC).", "RPBE single point, with a search for lower electronic states (6 atoms): 14 s on 16 vCPUs (AMD EPYC).", "rev-vdW-DF2 forces for phonopy's finite displacements, in the DFT code (36 atoms): 58 s on 16 vCPUs (AMD EPYC)."]}